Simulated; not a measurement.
{"property": "energy of slip along a plane", "host": "Nb", "host_structure": "bcc", "slip": "slip by 1/2[1 -1 1] on (1 1 0)", "condition": "−3% of normal strain", "series": ["The slip by 1/2[1 -1 1] on (1 1 0) in bcc Nb, by normal strain"], "definition": "It's the generalised stacking-fault energy: the excess over the perfect crystal, for each unit of area, as the crystal above a plane slips on that below. Its highest value is the unstable fault energy, and isn't a dislocation's Peierls barrier. On the straight path the atoms and the cell relax only along the normal. Its second half mirrors its first. No atom relaxes along the vector, and the plane keeps its smallest cell, so a lower route may exist. The strain lies along the normal, with the plane's lattice held. Every functional's energy is at r²SCAN's constant normal stress, and counts the work done against that, which is most of the strain's effect, so their agreement on it says little.", "method": "r²SCAN, with plane waves and PAW, in a leaning periodic cell of 10 atoms with no vacuum, and one slip plane in its 23 Å. The learned potential PET-MAD mapped 121 shifts, up to 1.0 Å to either side of the straight path, in the unstrained neutral crystal. It found no route over 4% lower, and r²SCAN's top fell by under 2% when it was shaken and freed sideways. The plane waves faded out smoothly about a cutoff of 330 eV, with Gaussian smearing of 0.2 eV, and energies are taken to zero width. It was relaxed on 16×16×2 (generalised) k-points, and its energy is on 30×30×4 (generalised). The DFT code's search for lower electronic states ran on each final structure, and included magnetic ones. PBEsol, RPBE and LDA repeated the highest points as single points on r²SCAN's structures, at 300, 300 and 300 eV. The structures were scaled by 0.991 for PBEsol, 1.008 for RPBE and 0.983 for LDA, which brings the pure host to that functional's own volume. There is no spin–orbit coupling, and no vibration or temperature. Neighbours are listed out to 3.49 Å, or to 1.22 times the nearest one's distance if that is more.", "known_errors": "The energy of slip hasn't been checked against measurements. Cells half as long again moved six curves' tops by 0.3% on average. A search on a wider grid, with about four times the points, found no lower unbroken path for any of 20 curves drawn at random. The effect of strain or of carriers hasn't been checked against measurements.", "geometry_r2SCAN": {"vector_in_the_printed_cells_ang": [0.954, -2.697, 0.0], "its_length_ang": 2.861, "gap_between_the_atomic_planes_ang": 2.266}, "straight_path": {"highest_energy_mJ_per_m2": {"r2SCAN": 772, "PBEsol": 812, "RPBE": 737, "LDA": 830}, "agreement": "The methods agree on the sign. They span 93, or 12% of their mean size.", "its_share_of_the_vector": 0.5, "steepest_slope_r2SCAN_GPa": 9.11, "curve_r2SCAN": {"share_of_the_vector": [0.1, 0.2, 0.3, 0.4, 0.5], "energy_mJ_per_m2": [104, 335, 573, 726, 772], "restoring_stress_GPa": [6.93, 9.11, 7.15, 3.4, 0.0], "expansion_along_the_normal_ang": [0.02, 0.08, 0.13, 0.17, 0.18], "shortest_distance_across_the_plane_ang": ["Nb–Nb 2.74", "Nb–Nb 2.74", "Nb–Nb 2.76", "Nb–Nb 2.79", "Nb–Nb 2.83"]}, "at_the_highest_point_r2SCAN": {"on_the_coarser_mesh_mJ_per_m2": 781, "nearest_inequivalent_atoms": [{"element": "Nb", "height_ang": -3.5, "neighbours_ang": "2 Nb at 2.796, 2 Nb at 2.815, 4 Nb at 2.861, 2 Nb at 3.247, 2 Nb at 3.263, 2 Nb at 3.304", "bader_charge_e": 0.02}, {"element": "Nb", "height_ang": -1.22, "neighbours_ang": "2 Nb at 2.815, 2 Nb at 2.828, 4 Nb at 2.861, 2 Nb at 3.263, 2 Nb at 3.304", "bader_charge_e": -0.02}], "cell_ang": [[2.861, 0.0, 0.0], [-0.954, 2.697, 0.0], [0.477, -1.349, 22.842]], "atoms_ang": ["Nb 0.954 1.349 1.042", "Nb 0.000 0.000 3.305", "Nb 0.954 1.349 5.576", "Nb 0.000 0.000 7.831", "Nb 0.954 1.349 10.110", "Nb -0.477 1.349 12.549", "Nb 1.431 0.000 14.828", "Nb -0.477 1.349 17.084", "Nb 1.431 0.000 19.355", "Nb -0.477 1.349 21.617"]}}, "perfect_crystal_r2SCAN": {"space_group": "Im-3m (229)", "unstrained_cell_to_which_the_indices_refer": {"a_ang": 3.304, "b_ang": 3.304, "c_ang": 3.304, "alpha": 90.0, "beta": 90.0, "gamma": 90.0}, "bulk_modulus_at_fixed_shape_and_sites_GPa": 174, "stress_xx_yy_zz_GPa_tension_positive": [-5.5, -5.0, -6.4], "atoms": [{"element": "Nb", "neighbours_ang": "4 Nb at 2.804, 4 Nb at 2.861, 4 Nb at 3.254, 2 Nb at 3.304", "bader_charge_e": 0.0}]}, "run_times": ["r²SCAN relaxation of the perfect crystal, in the DFT code (1 atoms): 10 s on 8 vCPUs (AMD EPYC).", "a search of paths of slip on the learned potential PET-MAD (6 atoms): 18 s on 16 vCPUs (Intel Xeon).", "r²SCAN single points of the perfect crystal, in the DFT code (10 atoms): 94 s on 8 vCPUs (Intel Xeon).", "r²SCAN relaxations and single points along a slip, in the DFT code, 2 runs (10 atoms): 190 to 2,216 s each on 16 vCPUs (AMD EPYC 9R45, Intel Xeon Platinum 8375C).", "PBEsol search for the perfect crystal's volume, in the DFT code (1 atoms): 4 s on 8 vCPUs (AMD EPYC).", "PBEsol single points on r²SCAN's structures, in the DFT code (10 atoms): 141 s on 16 vCPUs (AMD EPYC 9755).", "RPBE search for the perfect crystal's volume, in the DFT code (1 atoms): 4 s on 8 vCPUs (AMD EPYC).", "RPBE single points on r²SCAN's structures, in the DFT code (10 atoms): 145 s on 16 vCPUs (Intel Xeon Platinum 8488C).", "LDA search for the perfect crystal's volume, in the DFT code (1 atoms): 4 s on 8 vCPUs (AMD EPYC).", "LDA single points on r²SCAN's structures, in the DFT code (10 atoms): 121 s on 16 vCPUs (Intel Xeon Platinum 8488C)."]}